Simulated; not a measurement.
{"formula": "Rh5ZnIn4", "space_group": "P4/mmm", "property": "Bader charges", "method": {"name": "r²SCAN, with Bader's analysis of the density", "program": "our DFT code", "known_error": "In our tests on over 100 crystals, our DFT code's and VASP's mean charges of an element differed by 0.01 e in the median, and by about 0.3 e at most, in perchlorates, where our DFT code's match a calculation with all the electrons."}, "notes": ["Sites are numbered by element in the order of the structure's list, and are given only where an element's atoms differ by 0.05 e or more.", "A Bader charge is not an oxidation state: in a salt it's usually smaller, and in an alloy it also counts how the atoms share the space.", "Our own script averages the atoms' charges, and gives any maximum of the density on a bond between two like atoms of a non-metal or metalloid to those atoms.", "Electrons between the atoms, as in an electride, count as an atom's unless the density has a maximum there."], "caution": "The crystal's structure or ground state is in some doubt; see the notes after the results.", "structure": {"cell": {"a": 3.168, "c": 15.749}, "sites": [["Rh", "1a", 0, 0, 0], ["Rh", "2g", 0, 0, 0.2048], ["Rh", "2g", 0, 0, 0.4093], ["Zn", "1d", 0.5, 0.5, 0.5], ["In", "2h", 0.5, 0.5, 0.1032], ["In", "2h", 0.5, 0.5, 0.3101]], "relaxed_in": "r²SCAN", "starting_structure": "a guess, made by putting other elements into a known structure and scaling its cell"}, "values": {"mean_charges_e": {"Rh": -0.65, "Zn": 0.45, "In": 0.7}, "charges_of_unlike_sites_e": {"Rh1": -0.69, "Rh2": -0.69, "Rh3": -0.6}, "mean_basin_volumes_Å3": {"Rh": 17.6, "Zn": 11.3, "In": 14.6}}, "ground_state": {"method": "r²SCAN", "program": "our DFT code", "energy_above_hull_meV_per_atom": 4, "magnetic_order": "none"}, "notes_on_the_results": {"notes": ["The remaining notes are on the crystal's structure and ground state.", "The crystal's relaxation moved far from the starting structure."]}, "run_times": {"this_property": ["Our DFT code, r²SCAN single point with Bader charges (10 atoms, 576 k-points): 50 s on 4 vCPUs (Intel Xeon)."]}}